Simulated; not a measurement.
{"formula": "Ra2ZnN2", "space_group": "I4/mmm", "property": "Bader charges", "method": {"name": "r²SCAN, with Bader's analysis of the density", "program": "our DFT code", "known_error": "In our tests on over 100 crystals, our DFT code's and VASP's mean charges of an element differed by 0.01 e in the median, and by about 0.3 e at most, in perchlorates, where our DFT code's match a calculation with all the electrons."}, "notes": ["A Bader charge is not an oxidation state: in a salt it's usually smaller, and in an alloy it also counts how the atoms share the space.", "Our own script averages the atoms' charges, and gives any maximum of the density on a bond between two like atoms of a non-metal or metalloid to those atoms.", "The values leave out spin–orbit coupling.", "The remaining notes are on the crystal's structure and ground state.", "Nearly all the compounds of Ra from which the hull is built are copies of like elements' compounds, so a missing competing phase is likelier than usual."], "structure": {"cell": {"a": 4.31, "c": 13.146}, "sites": [["Ra", "4e", 0, 0, 0.3457], ["Zn", "2a", 0, 0, 0], ["N", "4e", 0, 0, 0.1385]], "relaxed_in": "r²SCAN", "starting_structure": "a guess, made by putting other elements into another crystal's structure, with its cell estimated from like compounds, by learned potentials and a fit to DFT's volumes"}, "values": {"mean_charges_e": {"Ra": 1.41, "Zn": 0.53, "N": -1.68}, "mean_basin_volumes_Å3": {"Ra": 30.8, "Zn": 21.0, "N": 19.7}}, "ground_state": {"method": "r²SCAN", "program": "our DFT code", "energy_above_hull_meV_per_atom": 0, "magnetic_order": "none"}, "notes_on_the_results": {"notes": ["The remaining notes are on the crystal's structure and ground state.", "At its size, the gap in r²SCAN is typically 20 to 40% too narrow, by our tests, and can be under half the real one."]}, "run_times": {"this_property": ["Our DFT code, r²SCAN single point with Bader charges (5 atoms, 288 k-points): 15 s on 4 vCPUs (Intel Xeon)."]}}